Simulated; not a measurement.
{"material": "I4₁/amd Sn(101) on Pnma TaVO₅(010)", "family": "metals on semiconductors and insulators", "design": {"substrate": "TaVO5", "film": "Sn", "fit": 1}, "method": "One abrupt interface between two stoichiometric slabs in vacuum, at 0 K, with the film strained to the substrate. Indices are on the axes of each space group's standard setting. Each crystal was relaxed beforehand in r²SCAN+rVV10 in VASP. The learned potential PET-MAD ranked its faces and endings, and with D3 chose the arrangement, and but for magnetic metals and some other magnets set the film's thinning and inner displacements and each slab's far face, which DFT holds as they are. r²SCAN+rVV10 in our DFT code (PAW, 480 eV, dipole correction) relaxed up to 6 Å on each side of the interface, and the same atoms of each slab alone, for up to three pairs of endings. The values are those of the pair with the highest work of separation less the cost of its two cuts, which is the potential's less what the bare slabs gain in DFT. Band edges are those of the unstrained bulk crystals in HSE06, plus any spin–orbit shift from r²SCAN in VASP, lined up by the atoms' potentials in each slab's middle, and followed to the interface along any field there.", "check_against_measurements": {"summary": "The barriers were compared with published measurements on 249 pairs, whatever face was measured and with a pair's two barriers related by its measured gap, and were 0.45 eV off for electrons and 0.53 for holes (root mean square), with the largest misses on wide gaps. Their differences between two substrates under one metal beat predicting none, though for electrons only narrowly without the gaps of over 5 eV, but those between two metals on one substrate didn't: they were 0.44 eV off against 0.38, though 70% of those measured at 0.2 eV or more had the right sign. The works were compared with those of 62 pairs, mostly from liquid drops on ceramics or glass and then raised by 28% (the median by which the solid metals' calculated surface energies exceed their liquids' measured surface tensions), and were 0.76 J/m² too high on average, most of all on nitrides, SiC and diamond, and their differences were worse than predicting none (1.04 against 0.54 J/m²). The dipole is unchecked. Where two metals' barriers were calculated to differ by 0.65 eV or more, the measured difference was typically a third of that, so a ranking of metals is the calculation's, and may not hold in real contacts. The 25 electron barriers that were calculated at 0.6 eV or less, with 1.5 eV or more for holes, were 0.5 eV too low on average. About a fifth of the library was added after this comparison: most of its magnets, ordered alloys and semimetals, every crystal of over 24 atoms, and those with Pr, Nd or a noble gas. Eleven electron barriers with those metals, seven of them Cr's, were then 0.77 eV off, or 0.43 without Cr on BN, which was 2.2 eV too low. Three more were stopped unfinished.", "properties": {"electron barrier": {"bar": "missed, with an error in a change of substrate of 0.63 eV, against a bar of 0.40 and 1.31 for predicting no change", "least_change_taken_as_resolved": "0.65 eV"}, "hole barrier": {"bar": "missed, with an error in a change of substrate of 0.80 eV, against a bar of 0.40 and 1.71 for predicting no change", "least_change_taken_as_resolved": "0.8 eV"}}, "failed": {"a barrier's change between two metals on one substrate": "an error of 0.44 eV, against a bar of 0.40 and 0.38 for predicting no change", "work of separation": "an error in a change of 1.04 J/m², against a bar of 0.45 and 0.54 for predicting no change"}}, "known_limit": "Against measurements of liquid metals on crystals with a gap, this method's works of separation did worse than predicting no change. They are those of ideal, clean faces, and can be many times the measured ones, above all on diamond, SiC and nitrides.", "warnings": ["Only those faces of TaVO₅ that have small cells were tried, so it may have one of lower energy.", "Nothing tests how far the two crystals would react in time, or whether this interface could be grown. Other faces, endings or oxygen contents can give very different values."], "caution": "Some of these results are doubtful; see the notes after them.", "substrate": {"formula": "TaVO5", "space_group": "Pnma", "lattice_lengths_A": [11.886, 5.54, 6.951], "face": "(010)", "cells_in_the_ending": 1, "outer_planes_before_relaxing": "O₃, Ta₂V₂O₄ at 1.4 Å, O₆ at 2.8 Å (the cut goes through a plane of O₆, and leaves it partly filled, with O₃)", "on_the_relaxed_bare_face": "each element's outermost atom lies at a depth of 0.0 Å for O, 1.5 Å for V and 1.7 Å for Ta", "hse06_gap_eV": 3.5, "r2scan_rvv10_gap_without_spin_orbit_coupling_eV": 2.52, "spin_orbit_coupling_included": true, "bare_ionisation_energy_eV": 9.64, "bare_electron_affinity_eV": 6.15}, "film": {"formula": "Sn", "space_group": "I4_1/amd", "lattice_lengths_A": [5.836, 5.836, 3.185], "face": "(101)", "cells_in_the_ending": 1, "outer_planes_before_relaxing": "Sn, Sn at 0.7 Å, Sn at 2.8 Å", "note": "The lattice lengths are the unstrained crystal's, and the bare levels the strained film's.", "bare_work_function_eV": 4.13}, "fit": "4 cells of Sn(101) on 1 of TaVO₅(010), with [10-1] along [001], in 82.6 Å² and 138 atoms; the film is strained by +4.5% and +1.8% in the plane and −2.8% along its normal", "values": {"electron_barrier_eV": 0.02, "hole_barrier_eV": 3.48, "work_of_separation_J_per_m2": 0.6, "shortest_distance_across_A": 2.13, "interface_dipole_eV": -2.03}, "standard_errors": {"electron_barrier_eV": 0.2, "hole_barrier_eV": 0.2, "interface_dipole_eV": 0.2}, "definitions": {"electron_barrier_eV": "The substrate's conduction edge less the Fermi level.", "hole_barrier_eV": "The Fermi level less the substrate's valence edge.", "work_of_separation_J_per_m2": "The energy to part the interface into two relaxed slabs, with the film still strained.", "shortest_distance_across_A": "The shortest distance between an atom of the substrate and one of the film.", "interface_dipole_eV": "How far joining raises the film's levels against the substrate's, from where a common vacuum level puts them.", "standard_errors": "Rough allowances for tied endings, a field in a slab, charge in r²SCAN's bands or a semimetal's gap on the k-mesh. They aren't statistical, and leave out the method's own error."}, "search": ["the learned potential PET-MAD, with D3's dispersion, relaxed 32 placings, and has a work of separation of 0.78 J/m² for this one", "TaVO₅ ends, before relaxing and in one cell of its face, in O₃, Ta₂V₂O₄ at 1.4 Å, O₆ at 2.8 Å (the cut goes through a plane of O₆, and leaves it partly filled, with O₃)", "Sn ends, before relaxing and in one cell of its face, in Sn, Sn at 0.7 Å, Sn at 2.8 Å"], "other_endings": [], "bonding": "shortest distance across 2.13 Å (Sn–O, the film's atom first); contacts within 1.17 times their covalent radii and 0.7 Å of both atoms' shortest: Sn–O 3.6 per nm² at 2.13–2.20 Å, Sn–Ta 1.2 per nm² at 3.09 Å", "structure": {"cell_A": [[6.951, 0.0, 0.0], [0.0, 11.886, 0.0], [0.0, 0.0, 46.08]], "symbols": "O O O Ta Ta V V O O O O O O O O O O Ta Ta V V O O O O O O O O O O Ta Ta V V O O O O O O O O O O Ta Ta V V O O O O O O O O O O Ta Ta V V O O O O O O O O O O Ta Ta V V O O O O O O O O O O Ta Ta V V O O O O O O O Sn Sn Sn Sn Sn Sn Sn Sn Sn Sn Sn Sn Sn Sn Sn Sn Sn Sn Sn Sn Sn Sn Sn Sn Sn Sn Sn Sn Sn Sn Sn Sn Sn Sn Sn Sn Sn Sn Sn Sn", "substrate_atoms": 98, "positions_from_the_learned_potential_A": [[5.65, 4.47, 7.19], [4.53, 10.28, 7.12], [3.22, 6.56, 6.8], [1.22, 0.95, 8.72], [2.49, 6.73, 8.35], [6.74, 4.22, 8.29], [3.51, 10.29, 8.31], [0.46, 2.47, 7.97], [2.83, 8.71, 8.51], [1.06, 5.39, 8.12], [2.18, 11.52, 7.82], [2.55, 1.63, 9.78], [0.97, 7.41, 9.79], [6.91, 0.14, 9.74], [3.63, 5.9, 9.63], [4.41, 10.78, 9.77], [5.96, 4.43, 9.85], [5.76, 11.17, 11.14], [4.68, 5.32, 11.1], [0.19, 7.84, 11.16], [3.41, 1.96, 11.3], [6.76, 9.56, 11.04], [3.6, 3.61, 11.3], [5.64, 6.99, 11.2], [4.86, 1.13, 11.3], [5.87, 4.49, 12.51], [4.56, 10.44, 12.51], [3.48, 5.94, 12.51], [0.0, 0.0, 12.51], [1.08, 7.39, 12.52], [2.4, 1.45, 12.52], [1.1, 0.69, 13.9], [2.38, 6.64, 13.9], [6.76, 4.11, 13.9], [3.67, 10.05, 13.9], [0.18, 2.42, 13.9], [3.3, 8.37, 13.9], [1.27, 4.99, 13.9], [2.21, 10.93, 13.9], [2.4, 1.45, 15.28], [1.08, 7.39, 15.28], [0.0, 0.0, 15.28], [3.48, 5.94, 15.28], [4.56, 10.44, 15.29], [5.87, 4.49, 15.29], [5.85, 11.19, 16.67], [4.57, 5.25, 16.67], [0.19, 7.78, 16.67], [3.28, 1.84, 16.67], [6.77, 9.46, 16.67], [3.65, 3.52, 16.67], [5.68, 6.9, 16.67], [4.74, 0.95, 16.67], [5.87, 4.49, 18.05], [4.56, 10.44, 18.05], [3.48, 5.94, 18.05], [0.0, 0.0, 18.05], [1.08, 7.39, 18.06], [2.4, 1.45, 18.06], [1.1, 0.69, 19.44], [2.38, 6.64, 19.44], [6.76, 4.11, 19.44], [3.67, 10.05, 19.44], [0.18, 2.42, 19.44], [3.3, 8.37, 19.44], [1.27, 4.99, 19.44], [2.21, 10.93, 19.44], [2.44, 1.41, 20.87], [1.05, 7.42, 20.88], [0.11, 0.03, 20.95], [3.38, 5.98, 20.96], [4.61, 10.48, 20.82], [5.8, 4.5, 20.81], [5.82, 11.2, 22.15], [4.6, 5.23, 22.17], [0.11, 7.8, 22.22], [3.37, 1.86, 22.17], [6.72, 9.48, 22.29], [3.57, 3.54, 22.19], [5.61, 6.92, 22.18], [4.88, 1.09, 22.13], [5.97, 4.38, 23.48], [4.4, 10.69, 23.51], [3.65, 5.71, 23.85], [6.86, 11.79, 23.79], [0.9, 7.34, 23.68], [2.56, 1.39, 23.69], [1.21, 0.69, 24.77], [2.35, 6.64, 24.76], [6.72, 4.06, 24.95], [3.63, 10.0, 24.83], [0.36, 2.4, 25.01], [3.17, 8.4, 24.4], [1.13, 5.12, 25.11], [2.24, 11.0, 25.23], [2.61, 6.86, 26.58], [4.69, 9.97, 26.14], [5.62, 4.24, 26.21], [4.99, 0.97, 39.28], [0.99, 0.96, 38.93], [3.21, 0.96, 36.79], [6.32, 0.96, 36.31], [1.57, 0.96, 34.13], [4.61, 0.96, 33.48], [6.78, 0.97, 31.43], [2.83, 0.96, 30.53], [5.34, 0.98, 28.76], [1.14, 0.87, 27.79], [4.99, 6.91, 39.28], [0.99, 6.91, 38.93], [3.21, 6.91, 36.79], [6.32, 6.9, 36.31], [1.57, 6.9, 34.13], [4.61, 6.9, 33.48], [6.82, 6.88, 31.43], [2.97, 6.9, 30.81], [5.31, 6.93, 28.76], [1.38, 6.87, 28.27], [1.52, 3.94, 39.28], [4.46, 3.94, 38.93], [6.69, 3.93, 36.79], [2.84, 3.93, 36.31], [5.05, 3.93, 34.13], [1.14, 3.93, 33.48], [3.33, 3.92, 31.38], [6.42, 3.92, 30.79], [1.77, 3.77, 28.71], [4.75, 3.97, 28.14], [1.52, 9.88, 39.28], [4.46, 9.88, 38.93], [6.69, 9.88, 36.79], [2.84, 9.88, 36.31], [5.05, 9.87, 34.13], [1.14, 9.87, 33.48], [3.33, 9.88, 31.42], [6.47, 9.87, 30.88], [1.7, 9.94, 28.78], [4.64, 9.91, 28.26]], "relaxed_positions_A": [[5.65, 4.47, 7.19], [4.53, 10.28, 7.12], [3.22, 6.56, 6.8], [1.22, 0.95, 8.72], [2.49, 6.73, 8.35], [6.74, 4.22, 8.29], [3.51, 10.29, 8.31], [0.46, 2.47, 7.97], [2.83, 8.71, 8.51], [1.06, 5.39, 8.12], [2.18, 11.52, 7.82], [2.55, 1.63, 9.78], [0.97, 7.41, 9.79], [6.91, 0.14, 9.74], [3.63, 5.9, 9.63], [4.41, 10.78, 9.77], [5.96, 4.43, 9.85], [5.76, 11.17, 11.14], [4.68, 5.32, 11.1], [0.19, 7.84, 11.16], [3.41, 1.96, 11.3], [6.76, 9.56, 11.04], [3.6, 3.61, 11.3], [5.64, 6.99, 11.2], [4.86, 1.13, 11.3], [5.87, 4.49, 12.51], [4.56, 10.44, 12.51], [3.48, 5.94, 12.51], [0.0, 0.0, 12.51], [1.08, 7.39, 12.52], [2.4, 1.45, 12.52], [1.1, 0.69, 13.9], [2.38, 6.64, 13.9], [6.76, 4.11, 13.9], [3.67, 10.05, 13.9], [0.18, 2.42, 13.9], [3.3, 8.37, 13.9], [1.27, 4.99, 13.9], [2.21, 10.93, 13.9], [2.4, 1.45, 15.28], [1.08, 7.39, 15.28], [0.0, 0.0, 15.28], [3.48, 5.94, 15.28], [4.56, 10.44, 15.29], [5.87, 4.49, 15.29], [5.85, 11.19, 16.67], [4.57, 5.25, 16.67], [0.19, 7.78, 16.67], [3.28, 1.84, 16.67], [6.77, 9.46, 16.67], [3.65, 3.52, 16.67], [5.68, 6.9, 16.67], [4.74, 0.95, 16.67], [5.87, 4.49, 18.05], [4.56, 10.44, 18.05], [3.48, 5.94, 18.05], [0.0, 0.0, 18.05], [1.08, 7.39, 18.06], [2.4, 1.45, 18.06], [1.1, 0.69, 19.44], [2.38, 6.64, 19.44], [6.76, 4.11, 19.44], [3.67, 10.05, 19.44], [0.18, 2.42, 19.44], [3.3, 8.37, 19.44], [1.27, 4.99, 19.44], [2.21, 10.93, 19.44], [2.41, 1.41, 20.85], [1.07, 7.41, 20.87], [0.08, 0.03, 20.9], [3.39, 5.96, 20.91], [4.6, 10.48, 20.81], [5.81, 4.5, 20.8], [5.81, 11.21, 22.17], [4.61, 5.22, 22.18], [0.09, 7.8, 22.19], [3.36, 1.86, 22.17], [6.72, 9.49, 22.26], [3.57, 3.55, 22.16], [5.57, 6.95, 22.1], [4.87, 1.1, 22.12], [5.98, 4.4, 23.43], [4.38, 10.72, 23.47], [3.67, 5.76, 23.81], [6.87, 11.79, 23.77], [0.8, 7.31, 23.68], [2.54, 1.43, 23.69], [1.21, 0.71, 24.78], [2.32, 6.65, 24.71], [6.73, 4.06, 24.92], [3.58, 10.0, 24.78], [0.29, 2.38, 25.05], [3.04, 8.45, 24.28], [1.18, 5.08, 25.07], [2.23, 11.02, 25.27], [2.6, 6.91, 26.49], [4.65, 9.86, 26.05], [5.65, 4.35, 26.15], [4.95, 0.97, 39.35], [0.95, 0.97, 39.01], [3.17, 0.97, 36.86], [6.28, 0.97, 36.38], [1.53, 0.96, 34.21], [4.57, 0.97, 33.55], [6.73, 0.98, 31.22], [2.94, 0.96, 30.73], [5.21, 1.0, 28.54], [1.2, 0.92, 27.86], [4.95, 6.92, 39.35], [0.95, 6.92, 39.01], [3.17, 6.91, 36.86], [6.28, 6.91, 36.38], [1.53, 6.91, 34.21], [4.57, 6.91, 33.55], [6.82, 6.9, 31.34], [2.93, 6.9, 30.86], [5.22, 6.94, 28.7], [1.34, 6.89, 28.21], [1.48, 3.95, 39.35], [4.42, 3.95, 39.01], [6.65, 3.94, 36.86], [2.8, 3.94, 36.38], [5.0, 3.94, 34.21], [1.09, 3.94, 33.55], [3.3, 3.93, 31.26], [6.39, 3.95, 30.85], [1.69, 3.87, 28.61], [4.73, 4.02, 28.12], [1.48, 9.89, 39.35], [4.42, 9.89, 39.01], [6.65, 9.89, 36.86], [2.8, 9.89, 36.38], [5.0, 9.88, 34.21], [1.09, 9.88, 33.55], [3.3, 9.88, 31.3], [6.43, 9.88, 30.94], [1.62, 9.9, 28.67], [4.66, 9.89, 28.21]], "largest_force_eV_per_A": 0.053}, "notes_on_the_results": {"warnings": ["TaVO₅'s bare levels, and so the dipole, are those of its partly filled plane, and may be far from a real surface's. So may the line-up, where the crystals hardly bond.", "The Fermi level has reached r²SCAN's own conduction band, whose carriers hold it back, so the barriers are less sure. The edges are read just behind the relaxed atoms.", "The joined cell has rearranged, moving an atom of O in TaVO₅ by 1.3 Å, and another search could end elsewhere.", "Alone, the slab of TaVO₅ has rearranged, moving an atom of O by 1.3 Å, much as in the joined cell. Its bare levels are that slab's, and the work is measured against it."]}, "run_times": ["structure search with the learned potential PET-MAD and D3 (138 atoms): 293 s on 16 vCPUs (AMD EPYC).", "r²SCAN+rVV10 potentials and edges of a bulk crystal in our DFT code (28 atoms): 12 s on 16 vCPUs (Intel Xeon).", "HSE06 band edges of a bulk crystal in our DFT code (28 atoms): 8 s on 60 vCPUs (AMD EPYC).", "r²SCAN+rVV10 relaxation of a slab in our DFT code, 3 runs (40 to 138 atoms): 37 to 319 s each on 16 vCPUs (AMD EPYC).", "r²SCAN+rVV10 single point of a slab in our DFT code (138 atoms): 233 s on 60 vCPUs (Intel Xeon).", "r²SCAN+rVV10 single point of a slab in our DFT code, 2 runs (40 to 98 atoms): 67 to 320 s each on 16 vCPUs (AMD EPYC, Intel Xeon)."]}